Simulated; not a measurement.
{"formula": "Sr2SiTe2S2", "space_group": "P2_1/m", "property": "orbital make-up of the electronic states", "method": {"name": "r²SCAN+rVV10, with Löwdin's projections of the states", "program": "our DFT code", "known_error": "In our tests on 61 crystals, our DFT code and VASP agreed within 0.05 eV on a centre and 1 point on a share nine times in ten, but another choice of orbitals often changes a share by 10 to 60% of itself, and typically moves a centre by 0.1 eV, or by 0.3 for an early metal's d and 0.7 for a metal's p."}, "notes": ["Our DFT code projects the states on free atoms' orbitals, made orthogonal by Löwdin's method, and our own script averages over energy, so counts and shares are approximate.", "A shell's centre is the mean energy of the middle 80% of its filled states, over all its element's atoms, and its marks are the means around their 10% and 90% points. Its count includes its share of the bonds, so a formally empty shell has one too.", "Energies are from the valence-band top, and states are counted down to −17 eV. A shell may have gaps between its marks, so its centre is a mean and needn't be a level. Weight in a distant band can pull a mark far out, and the centre too.", "The shares of the highest filled and the lowest empty state are means over any states that are degenerate with them. Those within 0.3 eV can differ, since a flatter band nearby can outweigh that state.", "The rest of the states lies in shells that aren't named, such as most elements' outer s, or in no orbital, as between the atoms. Most metals' empty p shells aren't projected on, so their neighbours' counts and shares take in part of that weight.", "The empty d shell of Sr is projected on for the shares, and not for the counts.", "The d shell of Sr is wide enough to take in part of the neighbours' states, so its weight in the filled states can be too high.", "These states are calculated without spin–orbit coupling, which would split Te 5p.", "The remaining notes are on the crystal's structure and ground state.", "The gap in r²SCAN+rVV10 is typically 20 to 30% too narrow, by our tests."], "structure": {"cell": {"a": 7.127, "b": 6.79, "c": 8.57, "beta": 107.42}, "sites": [["Sr", "2e", 0.2045, 0.25, 0.05], ["Sr", "2e", 0.217, 0.25, 0.5551], ["Si", "2e", 0.7834, 0.25, 0.6945], ["Te", "2e", 0.6057, 0.25, 0.9052], ["Te", "2e", 0.6044, 0.25, 0.3969], ["S", "4f", 0.0197, 0.5058, 0.2555]], "relaxed_in": "r²SCAN+rVV10", "starting_structure": "a guess, made by putting other elements into another crystal's structure, and relaxing or resizing it with learned potentials"}, "values": {"filled_shells": {"Si 3p": {"electrons_per_atom": 2.4, "centre_eV": null, "lower_mark_eV": null, "upper_mark_eV": -3.1}, "Te 5s": {"electrons_per_atom": 1.8, "centre_eV": -10.62, "lower_mark_eV": -11.3, "upper_mark_eV": -6.6}, "Te 5p": {"electrons_per_atom": 4.9, "centre_eV": -1.93, "lower_mark_eV": -4.6, "upper_mark_eV": -0.7}, "S 3p": {"electrons_per_atom": 5.0, "centre_eV": -3.14, "lower_mark_eV": -5.3, "upper_mark_eV": -1.6}}, "shares_within_0.3_eV_of_the_valence_band_top_percent": {"Te 5p": 84, "S 3p": 9, "Sr 4d": 4, "Si 3p": 1, "the rest": 2}, "shares_within_0.3_eV_of_the_conduction_band_bottom_percent": {"Sr 4d": 27, "Te 5p": 24, "Si 3p": 12, "S 3p": 5, "Te 5s": 2, "the rest": 31}, "shares_of_the_highest_filled_state_percent": {"Te 5p": 86, "S 3p": 10, "Sr 4d": 3, "the rest": 1}, "shares_of_the_lowest_empty_state_percent": {"Sr 4d": 31, "Te 5p": 23, "Si 3p": 12, "S 3p": 4, "Te 5s": 2, "the rest": 29}}, "ground_state": {"method": "r²SCAN+rVV10", "program": "our DFT code", "energy_above_hull_meV_per_atom": 0, "magnetic_order": "none"}, "notes_on_the_results": {"notes": ["Part of Si 3p lies far down, among the s bands, which pull its lower mark down to −12.6 eV, and can pull its centre too, which comes out at −6.36 eV, so neither is given as a value."]}, "run_times": {"this_property": ["Our DFT code, r²SCAN+rVV10 single point with density of states, 2 runs (14 atoms, 48 k-points, 448-point k-mesh for the density of states): 34 to 39 s each on 16 vCPUs (AMD EPYC).", "Of these, the runs added for the analysis of the shells (methods run: r²SCAN+rVV10) used 9.1 vCPU-minutes.", "Of these, the runs added for the analysis of the band edges (methods run: r²SCAN+rVV10) used 10 vCPU-minutes.", "A calculation may also rest on runs that weren't added for it."]}}